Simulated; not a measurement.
{"series": "Local modes of P_Ge–v_Si in SiGe, ordered as zinc blende (the real alloy is random), by charge", "what_changes": "the charge", "about": "These values are gathered from the members' own records, and the series may have further members that aren't given here. A pair of members is compared in the methods that have both. The methods disagree on it if two put it in opposite orders, each by more than any stated margin, and it's otherwise too close to tell if one is within that margin. Signs are counted likewise. A percentage is null where the mean size is within the margin. Agreement between methods doesn't show that they're right.", "quantities": [{"quantity": "the harmonic wavenumber of the highest local vibrational mode of the defect's light atoms and their neighbours, in cm⁻¹", "methods_and_checks": ["Plane-wave PAW DFT in VASP, by finite displacements, in cells of 64 to 224 sites. Each method relaxes the defect itself, on one fixed lattice. A mode counts as local only outside the host's phonon bands, so a defect with none may still vibrate faster than one whose mode lies in a gap between them. Another method's value is for the mode that is highest in r²SCAN, though it may not be that method's own highest. It's r²SCAN's value times their ratio, which may be from a smaller cell or fewer k-points. A small v is a vacancy. For modes of heavier atoms, r²SCAN passed a check against 45 measured lines in semiconductors, with none in an oxide. It found no mode for one. Its harmonic values of the rest were 2.0% off on average and 9% at worst, and its changes between defects in one host were 8% off, with the right sign in 269 of the 270 that were over 3%. HSE06 was about 2% off, and PBEsol and RPBE 3 to 4% too low."], "members": [{"member": "-1", "note": "In r²SCAN it lies 5% above the host's phonon bands. The light atom with the largest share is P (38%), which is nearest to Si at 2.30 Å and Si at 2.30 Å. Its spin is undecided.", "r²SCAN": 436.0, "HSE06": 445.0, "PBEsol": 418.0, "RPBE": 428.0}, {"member": "+1", "note": "In r²SCAN it lies 5% above the host's phonon bands. The light atom with the largest share is P (41%), which is nearest to Si at 2.30 Å and Si at 2.30 Å.", "r²SCAN": 436.0, "HSE06": 446.0, "PBEsol": 420.0, "RPBE": 427.0}], "agreement": {"margin": 10.0, "all methods": {"on_each_member's_sign": {"agree": 2, "disagree": 0}, "on_each_pair's_order": {"agree": 0, "disagree": 0, "too_close_to_tell": 1}}, "HSE06 against r²SCAN": {"on_each_member's_sign": {"agree": 2, "disagree": 0}, "on_each_pair's_order": {"agree": 0, "disagree": 0, "too_close_to_tell": 1}, "mean_difference": 9.5, "mean_absolute_difference_as_percent_of_the_mean_size": 2.2, "mean_absolute_difference_in_changes_between_members_as_percent_of_their_mean_size": null}, "PBEsol against r²SCAN": {"on_each_member's_sign": {"agree": 2, "disagree": 0}, "on_each_pair's_order": {"agree": 0, "disagree": 0, "too_close_to_tell": 1}, "mean_difference": -17.0, "mean_absolute_difference_as_percent_of_the_mean_size": 3.9, "mean_absolute_difference_in_changes_between_members_as_percent_of_their_mean_size": null}, "RPBE against r²SCAN": {"on_each_member's_sign": {"agree": 2, "disagree": 0}, "on_each_pair's_order": {"agree": 0, "disagree": 0, "too_close_to_tell": 1}, "mean_difference": -8.5, "mean_absolute_difference_as_percent_of_the_mean_size": 1.9, "mean_absolute_difference_in_changes_between_members_as_percent_of_their_mean_size": null}}}]}